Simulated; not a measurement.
{"formula": "CoRhTe4", "space_group": "P2_1/c", "property": "magnetic ordering temperature, exchange couplings and magnons", "method": {"name": "r²SCAN linear response, with a classical Monte Carlo", "program": "The DFT code and UppASD 6.0.2"}, "notes": ["The spins are turned slightly, with all the electrons free to relax, and the energy is mapped on E = −Σ J e·e over pairs of unit vectors, so a positive J favours parallel spins.", "The model leaves out anisotropy, which can hold a collinear order against a small gain.", "The Curie–Weiss temperature is much rougher than an ordering temperature, and can have the wrong sign where couplings compete.", "A coupling's neighbours are the number of such pairs that an atom of its first site has, on average.", "The values leave out spin–orbit coupling.", "The remaining notes are on the crystal's structure and ground state.", "r²SCAN can give a metal moments that are too large, or that the real one lacks, and can choose the wrong order."], "structure": {"cell": {"a": 6.487, "b": 6.464, "c": 6.459, "beta": 90.29}, "sites": [["Co", "2a", 0, 0, 0], ["Rh", "2d", 0.5, 0, 0.5], ["Te", "4e", 0.125, 0.1271, 0.3716], ["Te", "4e", 0.3704, 0.628, 0.3721]], "relaxed_in": "r²SCAN", "starting_structure": "a guess, made by putting other elements into another crystal's structure, and relaxing or resizing it with learned potentials"}, "values": {"curie_temperature_K": null, "mean_field_temperature_K": null, "curie_weiss_temperature_K": 242, "model_keeps_the_order": false, "magnon_bandwidth_meV": null, "mean_spins_with_what_they_induce_μB": {"Co": 1.86}, "chief_couplings": [{"pair": "Co–Co", "distance_Å": 4.57, "neighbours": 4, "J_meV": 10.7}, {"pair": "Co–Co", "distance_Å": 6.46, "neighbours": 4, "J_meV": 5.1}, {"pair": "Co–Co", "distance_Å": 6.49, "neighbours": 2, "J_meV": 1.9}, {"pair": "Co–Co", "distance_Å": 7.92, "neighbours": 4, "J_meV": 2.0}, {"pair": "Co–Co", "distance_Å": 9.14, "neighbours": 2, "J_meV": -2.4}, {"pair": "Co–Co", "distance_Å": 9.14, "neighbours": 2, "J_meV": -0.8}, {"pair": "Co–Co", "distance_Å": 9.14, "neighbours": 2, "J_meV": 0.3}, {"pair": "Co–Co", "distance_Å": 9.16, "neighbours": 2, "J_meV": -3.1}, {"pair": "Co–Co", "distance_Å": 9.16, "neighbours": 2, "J_meV": 0.9}]}, "ground_state": {"method": "r²SCAN", "program": "dft", "energy_above_hull_meV_per_atom": 13, "magnetic_order": "ferromagnetic"}, "notes_on_the_results": {"notes": ["In this calculation it is a metal. The moment on Rh (0.19 μB) counts as induced, and not as a spin. Induced moments are by Hirshfeld's partitioning.", "All of one atom's couplings add up to: Co +62.5 meV. The model fades them out between 12 and 24 Å, and each sum is of the faded ones, though the chief couplings are given whole.", "Cooled in UppASD, the model ends in a spiral with a period of about 40 Å, 0.33 meV per spin below this order. That gain is 1.1% of the cooled state's energy. In that state the Co–Co pairs at 9.16 Å that are parallel in this order have a mean cosine of +0.62, and the Co–Co pairs at 9.18 Å that are parallel in this order have a mean cosine of +0.19.", "In a classical Monte Carlo (UppASD) the cooled state orders at 146 K, against 244 K in mean field. Since that state isn't the collinear order that was calculated, neither of its temperatures is given as a value.", "The response is on a k-mesh of 384 points, with a smearing of 0.1 eV.", "A metal's distant couplings converge slowly. In our test on 142 metals of up to 16 atoms, by the force theorem, a k-mesh 1.5 times as fine, with the couplings faded out by 36 Å, changed the mean-field temperature by a median 1%. It changed those stiffnesses and magnon speeds that we would give as values by a median 3%, and one in ten by over 14%, and it reversed the order's stability against small turns in 9 of the metals."]}, "run_times": {"this_property": ["r²SCAN single point (12 atoms, 54 k-points, spin-polarised, light settings): 17 s on 4 vCPUs (Intel Xeon).", "r²SCAN single point with exchange couplings (12 atoms, 384 k-points, spin-polarised): 6.2 min on 16 vCPUs (Intel Xeon).", "UppASD, classical Heisenberg Monte Carlo temperature scan with the model's ground state (2 spins and 430 couplings per cell, supercells of some thousands of spins): 4.5 min on 2 vCPUs (AMD EPYC).", "Together these used 1.8 vCPU-hours."]}}